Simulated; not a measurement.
{"property": "nucleation of a metal on a surface: a small cluster, flat against heaped", "metal": "Ir", "atoms": 5, "substrate": "Rh(111)", "series": ["Ir clusters on Rh(111), by the number of atoms", "Clusters of 5 atoms on Rh(111), by the metal", "Clusters of 5 Ir atoms, by the substrate"], "slab": "The slab was cut from the bulk crystal, and its lowest 32 atoms are held. Its cell has 64 atoms.", "method": "Plane-wave PAW DFT, with a dipole correction, a 3×3 k-mesh and 0.15 eV of Gaussian smearing, from which the energies are extrapolated to none. PBEsol (cutoff 420 eV) chose the structures. r²SCAN+rVV10 (570 eV) and RPBE (420 eV) relaxed those again wherever they give a value, with no wider search. Each of these has its own lattice constant. In the DFT code each final energy had a search for lower electronic states with collinear spins, which doesn't try every magnetic order. There is no spin–orbit, zero-point or thermal term, and no vibrations were calculated. The free atom is in each method's lowest state, which needn't be the real atom's.", "search": "The learned potentials PET-MAD-S v1.6.0 and PET-OMat-S v1.0.0 (with D3) relaxed 200 random, grown and altered starts, and any that split or came within 4.3 Å of its periodic image was dropped. PBEsol at 420 eV on a 2×2 k-mesh shifted off Γ began to relax 14 of their low structures, and went on with 5, of which 3 had the full settings. A potential also chose some of the relaxations' steps, but every structure here ends on DFT's own forces (at most 0.06 eV/Å, or 0.08 in the other relaxed methods).", "definitions": "A cluster is heaped if an atom sits on top of others, or stands over 1.2 Å above one and clearly further from the slab, so an upright one counts. Any other is called flat, and can be tilted, puckered or even three-dimensional. Either may be a saddle. One under which a bond of the slab has parted counts apart, as reacted. Reactions, alloying and defects weren't searched for. But for their difference, the energies are of the lower of flat and heaped, and a positive binding is a gain.", "known_errors": "This method missed our own marks against measurements. In r²SCAN+rVV10, dimers' binding on metals had a median error of 47% (0.09 eV; always guessing the measured median gives 34%), too strong in 6 of 14, with the right sign in 10 of 11 changes over 0.1 eV. Lone atoms' binding, nearly all on metals, had a median error of 26% (0.53 eV; always guessing the measured median gives 15%), too strong in 21 of 26, with the right sign in 48 of 62 changes over 0.1 eV. Whether the flat cluster of six is the lower gave the observed wetting in 50 of 59 pairs, and wrongly said 'wets' in 9 and 'does not wet' in 0, while guessing that metals alone are wetted gets 50. No nitride, silica or passivated face was among these. A search of twice the effort from another seed, on 25 random pairs of this sort, ended over 0.1 eV lower for 8 of 129 structures and as much higher for 1 (by at most 1.2 eV, or 11% of that one's binding against free atoms). It found 6 forms that the first hadn't, and missed 3. With a denser mesh (and a metal one layer thicker) or a wider sheet, the binding per atom of 12 clusters of four against free atoms moved by at most 0.09 eV (2%). Heaped less flat moved by at most 0.11 eV (10% of its mean size), but for one case whose new search missed the lowest heap, by 2.0 eV.", "doubts": ["Some of these results are doubtful; see the notes after them."], "energies_eV": {"heaped less flat, for the whole cluster (positive if flat is lower)": {"PBEsol": 0.68, "r²SCAN+rVV10": 0.7, "RPBE": 0.45}, "binding per atom, against lone adatoms": {"PBEsol": 1.17, "r²SCAN+rVV10": 1.05, "RPBE": 0.94}, "binding of the last atom, against a lone adatom": {"PBEsol": 1.78, "r²SCAN+rVV10": 1.59, "RPBE": 1.45}, "energy per atom over the bulk metal": {"PBEsol": 1.36, "r²SCAN+rVV10": 1.37, "RPBE": 1.15}, "binding per atom, against free atoms": {"PBEsol": 7.02, "r²SCAN+rVV10": 6.21, "RPBE": 5.38}, "binding against two clusters, of 3 and 2 atoms": {"PBEsol": 2.18, "r²SCAN+rVV10": 2.18, "RPBE": 1.67}}, "agreement_on_the_sign": {"heaped less flat, for the whole cluster (positive if flat is lower)": "all 3 methods agree", "binding per atom, against lone adatoms": "all 3 methods agree"}, "structures_in_PBEsol": {"surface_cell_ang": [[10.69, 0.0], [5.35, 9.26]], "flat": {"shape": "planar", "raised_atoms": 0, "distances_between_neighbours_ang": [2.52, 2.52, 2.52, 2.52, 2.52, 2.58, 2.58], "each_atom's_nearest_in_the_slab_ang": ["Rh 2.59, Rh 2.59, Rh 2.62", "Rh 2.52, Rh 2.54, Rh 2.62", "Rh 2.53, Rh 2.56, Rh 2.59", "Rh 2.53, Rh 2.56, Rh 2.59", "Rh 2.52, Rh 2.54, Rh 2.62"], "heights_over_the_clean_slab's_highest_atom_but_H_ang": [2.07, 2.07, 2.04, 2.04, 2.07], "largest_move_of_a_slab_atom_but_H_ang": 0.12, "bader_charge_e": -0.29, "atoms'_Hirshfeld_moments_muB": [0.0, 0.0, 0.0, 0.0, 0.0], "moment_of_the_cell_muB": 0.0, "work_function_eV": 5.03, "binding_within_the_cluster_lifted_off_and_frozen_eV": 19.73, "binding_of_that_frozen_cluster_to_the_slab_eV": 15.37, "distance_to_its_periodic_image_ang": 5.6, "atoms_from_its_middle_ang": ["Ir -0.81 0.47 0.01", "Ir 0.52 2.61 0.01", "Ir 1.78 0.43 -0.02", "Ir 0.52 -1.75 -0.02", "Ir -2.00 -1.76 0.01"], "nearest_slab_atoms_ang": ["Rh -0.83 -2.68 -2.02", "Rh 1.91 2.06 -2.02", "Rh 3.22 -0.31 -1.95", "Rh 1.88 -2.64 -1.95", "Rh -0.90 2.07 -2.02", "Rh -2.25 -0.25 -2.02", "Rh 0.50 -0.29 -2.12", "Rh -3.50 -2.60 -1.96", "Rh 0.50 4.34 -1.96"]}, "heaped": {"shape": "three-dimensional", "raised_atoms": 1, "distances_between_neighbours_ang": [2.5, 2.5, 2.51, 2.51, 2.53, 2.53, 2.54, 2.54], "each_atom's_nearest_in_the_slab_ang": ["Rh 2.53, Rh 2.58, Rh 2.60", "Rh 2.53, Rh 2.58, Rh 2.60", "Rh 2.49, Rh 2.59, Rh 2.60", "Rh 2.49, Rh 2.59, Rh 2.60", "Rh 4.21"], "heights_over_the_clean_slab's_highest_atom_but_H_ang": [2.05, 2.05, 2.01, 2.01, 3.84], "largest_move_of_a_slab_atom_but_H_ang": 0.16, "bader_charge_e": -0.09, "atoms'_Hirshfeld_moments_muB": [0.0, 0.0, 0.0, 0.0, 0.0], "moment_of_the_cell_muB": 0.0, "work_function_eV": 4.8, "binding_within_the_cluster_lifted_off_and_frozen_eV": 21.17, "binding_of_that_frozen_cluster_to_the_slab_eV": 13.25, "distance_to_its_periodic_image_ang": 7.3, "atoms_from_its_middle_ang": ["Ir -0.46 1.71 -0.34", "Ir -1.72 -0.45 -0.34", "Ir 0.45 -1.70 -0.38", "Ir 1.70 0.46 -0.38", "Ir 0.02 -0.01 1.45"], "nearest_slab_atoms_ang": ["Rh 0.68 1.18 -2.54", "Rh -0.68 -1.18 -2.54", "Rh -3.33 -1.16 -2.23", "Rh -0.66 3.46 -2.23", "Rh 0.69 -3.49 -2.24", "Rh 3.37 1.15 -2.24", "Rh 2.08 -1.20 -2.35", "Rh -2.02 1.17 -2.36"]}}, "lone_adatom": {"binding_against_the_free_atom_eV": {"PBEsol": 5.85, "r²SCAN+rVV10": 5.16, "RPBE": 4.45}, "in_PBEsol": {"each_atom's_nearest_in_the_slab_ang": ["Rh 2.41, Rh 2.41, Rh 2.41"], "heights_over_the_clean_slab's_highest_atom_but_H_ang": [1.8], "largest_move_of_a_slab_atom_but_H_ang": 0.14, "bader_charge_e": -0.11, "atoms'_Hirshfeld_moments_muB": [0.0], "moment_of_the_cell_muB": 0.0, "work_function_eV": 4.94}}, "free_atom's_unpaired_electrons": {"PBEsol": 3.0, "r²SCAN+rVV10": 3.0, "RPBE": 3.0}, "bulk_metal_cohesive_energy_eV": {"PBEsol": 8.38, "r²SCAN+rVV10": 7.58, "RPBE": 6.53}, "clean_slab_in_PBEsol": {"work_function_eV": 5.29}, "other_runs": "Those of the lone adatom, the clean slab and the other references are in this pair's record of two atoms, and each smaller cluster's in its own.", "notes_on_the_results": {"doubts": ["The program questioned the state or energy of the flat cluster in r²SCAN+rVV10 (lower_energy_magnetic_state).", "The clean slab is magnetic in r²SCAN+rVV10, which may be an artefact, and the energies there include whatever of that magnetism the metal quenches."]}, "run_times": ["search for a cluster's structures on the learned potential PET-MAD-S v1.6.0 (69 atoms): 254 s on 8 vCPUs (AMD EPYC).", "search for a cluster's structures on the learned potential PET-OMat-S v1.0.0 (69 atoms): 174 s on 8 vCPUs (AMD EPYC).", "PBEsol points of a first look at a cluster (first steps chosen on PET-MAD-S v1.6.0, corrected to them), in the DFT code, 8 runs (69 atoms): 161 to 537 s each on 8 vCPUs (AMD EPYC, Intel Xeon).", "PBEsol points of a first look at a cluster (first steps chosen on PET-OMat-S v1.0.0, corrected to them), in the DFT code, 6 runs (69 atoms): 161 to 336 s each on 8 vCPUs (AMD EPYC, Intel Xeon).", "PBEsol points that relax a cluster (first steps chosen on PET-OMat-S v1.0.0, corrected to them), in the DFT code (69 atoms): 149 s on 8 vCPUs (AMD EPYC).", "PBEsol points that relax a cluster (first steps chosen on PET-MAD-S v1.6.0, corrected to them), in the DFT code (69 atoms): 47 s on 8 vCPUs (AMD EPYC).", "PBEsol points that relax a cluster, with the search for lower states (first steps chosen on PET-MAD-S v1.6.0, corrected to them), in the DFT code, 3 runs (69 atoms): 419 to 639 s each on 16 vCPUs (Intel Xeon).", "r²SCAN+rVV10 points that relax a cluster, with the search for lower states (first steps chosen on PET-MAD-S v1.6.0, corrected to them), in the DFT code, 2 runs (69 atoms): 700 to 882 s each on 16 vCPUs (AMD EPYC).", "RPBE points that relax a cluster, with the search for lower states (first steps chosen on PET-MAD-S v1.6.0, corrected to them), in the DFT code, 2 runs (69 atoms): 374 to 759 s each on 16 vCPUs (AMD EPYC, Intel Xeon).", "PBEsol single points of a cluster lifted off its slab, with the search for lower states, in the DFT code, 2 runs (5 atoms): 58 to 397 s each on 8 vCPUs (AMD EPYC, Intel Xeon)."]}